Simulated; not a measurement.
{"material": "F-43m CdSe(100) on Pnnm RuAs₂(101)", "family": "junctions of semiconductors and insulators", "design": {"substrate": "RuAs2", "film": "CdSe F-43m", "fit": 1}, "method": "One abrupt interface between two stoichiometric slabs in vacuum, at 0 K, with the film strained to the substrate. Indices are on the axes of each space group's standard setting. Each crystal was relaxed beforehand in r²SCAN+rVV10 in VASP. The learned potential PET-MAD ranked its faces and endings, and with D3 chose the arrangement, and but for magnetic metals and some other magnets set the film's thinning and inner displacements and each slab's far face, which DFT holds as they are. r²SCAN+rVV10 in our DFT code (PAW, 480 eV, dipole correction) relaxed up to 6 Å on each side of the interface, and the same atoms of each slab alone, for up to three pairs of endings. The values are those of the pair with the highest work of separation less the cost of its two cuts, which is the potential's less what the bare slabs gain in DFT. Band edges are those of the unstrained bulk crystals in HSE06, plus any spin–orbit shift from r²SCAN in VASP, lined up by the atoms' potentials in each slab's middle, and followed to the interface along any field there.", "check_against_measurements": {"summary": "The valence offsets were compared with published measurements on 103 pairs, whatever face was measured, and the conduction offsets on 40, many of them derived from measured gaps. They were 0.91 and 0.93 eV off (root mean square). Half of the valence offsets were within 0.38 eV, but 19 missed by over 1 eV, and the worst by 3.9 eV. Sorted afterwards, those with a face that is said to be made neutral by a partly filled plane, or with a warning of a field, did no better than predicting no change, and those with a gap of over 6 eV were about 1.2 eV off. The work and the dipole are unchecked. About a fifth of the library was added after this comparison: most of its magnets, ordered alloys and semimetals, every crystal of over 24 atoms, and those with Pr, Nd or a noble gas.", "properties": {"valence offset": {"bar": "missed, with a mean error in a change of 0.92 eV, against a bar of 0.35 and 1.76 for predicting no change", "least_change_taken_as_resolved": "0.95 eV"}, "conduction offset": {"bar": "missed, with a mean error in a change of 0.70 eV, against a bar of 0.35 and 1.42 for predicting no change", "least_change_taken_as_resolved": "0.95 eV"}}}, "known_limit": "Our DFT code often warns that a k-mesh, which is shifted off Γ, lacks the crystal's symmetry. For 107 bulk crystals with that warning, the HSE06 gaps were within 0.1 eV of VASP's. Its effect on the slabs is untested.", "warnings": ["Nothing tests how far the two crystals would react in time, or whether this interface could be grown. Other faces, endings or oxygen contents can give very different values."], "caution": "Some of these results are doubtful; see the notes after them.", "substrate": {"formula": "RuAs2", "space_group": "Pnnm", "lattice_lengths_A": [5.427, 6.193, 2.992], "face": "(101)", "cells_in_the_ending": 1, "outer_planes_before_relaxing": "As₂, Ru₂ at 0.4 Å, As₂ at 0.9 Å, As₂ at 2.6 Å", "on_the_relaxed_bare_face": "each element's outermost atom lies at a depth of 0.0 Å for As and 0.4 Å for Ru", "hse06_gap_eV": 1.0, "r2scan_rvv10_gap_without_spin_orbit_coupling_eV": 0.62, "spin_orbit_coupling_included": true, "bare_ionisation_energy_eV": 5.31, "bare_electron_affinity_eV": 4.31}, "film": {"formula": "CdSe", "space_group": "F-43m", "lattice_lengths_A": [6.111, 6.111, 6.111], "face": "(100)", "cells_in_the_ending": 2, "outer_planes_before_relaxing": "Se, Cd₂ at 1.5 Å", "on_the_relaxed_bare_face": "each element's outermost atom lies at a depth of 0.0 Å for Se and 1.9 Å for Cd", "note": "The lattice lengths are the unstrained crystal's, and the bare levels the strained film's.", "hse06_gap_eV": 1.39, "r2scan_rvv10_gap_without_spin_orbit_coupling_eV": 1.01, "spin_orbit_coupling_included": true, "bare_ionisation_energy_eV": 7.08, "bare_electron_affinity_eV": 5.69}, "fit": "2 cells of CdSe(100) on 1 of RuAs₂(101), with [001] along [010], in 38.4 Å² and 86 atoms; the film is strained by +1.4% and +1.3% in the plane and −2.0% along its normal", "values": {"valence_offset_eV": -0.69, "conduction_offset_eV": -0.29, "work_of_separation_J_per_m2": 1.24, "shortest_distance_across_A": 2.39, "interface_dipole_eV": 1.08, "alignment": "staggered (type II), with the lower conduction edge in CdSe and the higher valence edge in RuAs₂"}, "standard_errors": {"work_of_separation_J_per_m2": 0.15, "valence_offset_eV": 0.1, "conduction_offset_eV": 0.1, "interface_dipole_eV": 0.71, "shortest_distance_across_A": 0.1}, "definitions": {"valence_offset_eV": "The film's valence edge less the substrate's.", "conduction_offset_eV": "The film's conduction edge less the substrate's.", "work_of_separation_J_per_m2": "The energy to part the interface into two relaxed slabs, with the film still strained.", "shortest_distance_across_A": "The shortest distance between an atom of the substrate and one of the film.", "interface_dipole_eV": "How far joining raises the film's levels against the substrate's, from where a common vacuum level puts them.", "standard_errors": "Rough allowances for tied endings, a field in a slab, charge in r²SCAN's bands or a semimetal's gap on the k-mesh. They aren't statistical, and leave out the method's own error."}, "search": ["the learned potential PET-MAD, with D3's dispersion, relaxed 32 placings of 2 pairs of endings, and has a work of separation of 1.27 J/m² for this one", "RuAs₂ ends, before relaxing and in one cell of its face, in As₂, Ru₂ at 0.4 Å, As₂ at 0.9 Å, As₂ at 2.6 Å", "CdSe(100) is made neutral by a partly filled outer plane, and ends, before relaxing and in 2 cells of its face, in Se, Cd₂ at 1.5 Å"], "other_endings": ["in the same DFT with CdSe ending in Cd, Se₂ at 1.5 Å, which ranks 0.01 J/m² behind: valence offset −0.89 eV, conduction offset −0.50 eV, dipole −0.33 eV and work of separation 0.94 J/m², with a bare ionisation energy of 5.87 eV for CdSe and Cd–As nearest across (its joined cell's furthest atom, of Cd, moved 1.48 Å; less sure, for a field in a slab, charge in r²SCAN's own bands, states deep in a bare slab's gap, a rearranged joined cell and a rearranged bare slab)", "another pair of endings ties with the first, in this ranking or in the potential's alone, so its values could have come first"], "bonding": "shortest distance across 2.39 Å (Se–As, the film's atom first); contacts within 1.17 times their covalent radii and 0.7 Å of both atoms' shortest: Se–As 2.6 per nm² at 2.39 Å, Se–Ru 2.6 per nm² at 2.59 Å, Cd–Ru 2.6 per nm² at 2.73 Å, Cd–As 2.6 per nm² at 2.79 Å", "structure": {"cell_A": [[6.193, 0.0, 0.0], [0.0, 6.197, 0.0], [0.0, 0.0, 60.48]], "symbols": "As As Ru Ru As As As As Ru Ru As As As As Ru Ru As As As As Ru Ru As As As As Ru Ru As As As As Ru Ru As As As As Ru Ru As As As As Ru Ru As As As As Ru Ru As As Se Cd Cd Se Se Cd Cd Se Se Cd Cd Se Se Cd Cd Se Se Cd Cd Se Se Cd Cd Se Se Cd Cd Se Se Cd Cd Se", "substrate_atoms": 54, "positions_from_the_learned_potential_A": [[2.25, 4.58, 6.81], [0.85, 1.48, 6.82], [0.07, 5.45, 7.29], [3.03, 2.35, 7.29], [3.94, 0.09, 7.4], [5.35, 3.19, 7.4], [2.27, 3.12, 9.38], [0.83, 0.02, 9.38], [6.18, 3.92, 9.81], [3.11, 0.82, 9.8], [3.94, 4.77, 10.21], [5.35, 1.67, 10.21], [2.27, 1.66, 11.96], [0.83, 4.76, 11.96], [0.0, 2.47, 12.4], [3.1, 5.57, 12.4], [3.92, 3.28, 12.85], [5.37, 0.18, 12.85], [2.27, 0.21, 14.58], [0.83, 3.31, 14.58], [0.0, 1.02, 15.02], [3.1, 4.12, 15.02], [3.92, 1.83, 15.47], [5.37, 4.93, 15.47], [2.27, 4.97, 17.2], [0.83, 1.87, 17.2], [0.0, 5.78, 17.64], [3.1, 2.68, 17.64], [3.92, 0.39, 18.09], [5.37, 3.49, 18.09], [2.27, 3.52, 19.82], [0.83, 0.42, 19.82], [0.0, 4.33, 20.26], [3.1, 1.23, 20.26], [3.92, 5.14, 20.71], [5.37, 2.04, 20.71], [2.27, 2.08, 22.44], [0.83, 5.18, 22.44], [0.0, 2.89, 22.88], [3.1, 5.99, 22.88], [3.92, 3.7, 23.33], [5.37, 0.6, 23.33], [2.26, 0.61, 25.07], [0.84, 3.7, 25.06], [0.01, 1.44, 25.49], [3.1, 4.55, 25.49], [3.93, 2.26, 25.93], [5.37, 5.33, 25.94], [2.24, 5.23, 27.8], [0.82, 2.18, 27.79], [0.0, 6.13, 28.02], [3.13, 3.0, 28.03], [3.97, 0.7, 28.47], [5.4, 3.87, 28.64], [6.05, 4.87, 53.67], [4.9, 6.07, 51.8], [1.05, 3.73, 51.8], [6.07, 1.8, 50.39], [2.97, 4.9, 50.38], [4.5, 3.33, 48.87], [1.44, 0.27, 48.87], [6.07, 4.9, 47.38], [2.97, 1.8, 47.38], [4.52, 0.25, 45.88], [1.42, 3.35, 45.88], [6.07, 1.8, 44.39], [2.97, 4.9, 44.39], [4.52, 3.35, 42.89], [1.42, 0.25, 42.89], [6.07, 4.9, 41.39], [2.97, 1.8, 41.39], [4.52, 0.25, 39.89], [1.42, 3.35, 39.89], [6.07, 1.8, 38.4], [2.97, 4.9, 38.4], [4.52, 3.35, 36.9], [1.42, 0.25, 36.9], [6.07, 4.9, 35.4], [2.97, 1.8, 35.4], [4.43, 0.21, 33.9], [1.56, 3.44, 33.91], [0.0, 1.7, 32.61], [2.9, 4.99, 32.25], [4.9, 3.51, 31.24], [0.85, 0.1, 30.62], [2.97, 1.85, 30.29]], "relaxed_positions_A": [[2.25, 4.58, 6.81], [0.85, 1.48, 6.82], [0.07, 5.45, 7.29], [3.03, 2.35, 7.29], [3.94, 0.09, 7.4], [5.35, 3.19, 7.4], [2.27, 3.12, 9.38], [0.83, 0.02, 9.38], [6.18, 3.92, 9.81], [3.11, 0.82, 9.8], [3.94, 4.77, 10.21], [5.35, 1.67, 10.21], [2.27, 1.66, 11.96], [0.83, 4.76, 11.96], [0.0, 2.47, 12.4], [3.1, 5.57, 12.4], [3.92, 3.28, 12.85], [5.37, 0.18, 12.85], [2.27, 0.21, 14.58], [0.83, 3.31, 14.58], [0.0, 1.02, 15.02], [3.1, 4.12, 15.02], [3.92, 1.83, 15.47], [5.37, 4.93, 15.47], [2.27, 4.97, 17.2], [0.83, 1.87, 17.2], [0.0, 5.78, 17.64], [3.1, 2.68, 17.64], [3.92, 0.39, 18.09], [5.37, 3.49, 18.09], [2.27, 3.52, 19.82], [0.83, 0.42, 19.82], [0.0, 4.33, 20.26], [3.1, 1.23, 20.26], [3.92, 5.14, 20.71], [5.37, 2.04, 20.71], [2.27, 2.08, 22.44], [0.83, 5.18, 22.44], [0.0, 2.89, 22.88], [3.1, 5.99, 22.88], [3.92, 3.7, 23.33], [5.37, 0.6, 23.33], [2.27, 0.6, 25.07], [0.84, 3.7, 25.06], [0.02, 1.43, 25.51], [3.09, 4.53, 25.5], [3.93, 2.24, 25.92], [5.37, 5.34, 25.89], [2.25, 5.22, 27.81], [0.88, 2.14, 27.77], [-0.0, 6.08, 28.05], [3.18, 3.0, 28.06], [3.96, 0.69, 28.45], [5.41, 3.86, 28.42], [5.97, 5.01, 53.63], [4.82, 6.22, 51.76], [0.98, 3.88, 51.76], [6.0, 1.94, 50.35], [2.89, 5.04, 50.35], [4.43, 3.47, 48.84], [1.36, 0.41, 48.83], [5.99, 5.04, 47.34], [2.89, 1.94, 47.34], [4.44, 0.39, 45.85], [1.35, 3.49, 45.85], [5.99, 1.94, 44.35], [2.89, 5.04, 44.35], [4.44, 3.49, 42.85], [1.35, 0.39, 42.85], [5.99, 5.04, 41.35], [2.89, 1.94, 41.35], [4.44, 0.39, 39.86], [1.35, 3.49, 39.86], [5.99, 1.94, 38.36], [2.89, 5.04, 38.36], [4.44, 3.49, 36.86], [1.35, 0.39, 36.86], [5.99, 5.04, 35.36], [2.89, 1.94, 35.36], [4.42, 0.41, 33.86], [1.41, 3.5, 33.88], [-0.16, 1.95, 32.42], [2.78, 5.14, 32.33], [4.6, 3.74, 31.09], [0.81, 0.11, 30.65], [2.94, 1.77, 30.32]], "largest_force_eV_per_A": 0.04}, "notes_on_the_results": {"warnings": ["Alone, the slab of RuAs₂ has states deep in its gap, as a face that isn't fully reconstructed does. Its bare levels, the dipole and the work may therefore be far from a real surface's, and so may the line-up where the crystals hardly bond.", "CdSe's bare levels, and so the dipole, are those of its partly filled plane, and may be far from a real surface's. So may the line-up, where the crystals hardly bond."]}, "run_times": ["structure search with the learned potential PET-MAD and D3 (86 atoms): 227 s on 16 vCPUs (AMD EPYC).", "r²SCAN+rVV10 potentials and edges of a bulk crystal in our DFT code, 2 runs (2 to 6 atoms): 6 to 9 s each on 16 vCPUs (AMD EPYC, Intel Xeon).", "HSE06 band edges of a bulk crystal in our DFT code, 2 runs (2 to 6 atoms): 8 to 11 s each on 16 vCPUs (AMD EPYC, Intel Xeon).", "r²SCAN+rVV10 relaxation of a slab in our DFT code, 5 runs (32 to 86 atoms): 43 to 1,117 s each on 16 vCPUs (Intel Xeon).", "r²SCAN+rVV10 single point of a slab in our DFT code, 5 runs (32 to 86 atoms): 37 to 219 s each on 16 vCPUs (Intel Xeon)."]}